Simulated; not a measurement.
{"series": "Adsorption of GaEt3 on H-ended Si", "what_changes": "the face", "about": "These values are gathered from the members' own records, and the series may have further members that aren't given here. A pair of members is compared in the methods that have both. The methods disagree on it if two put it in opposite orders, each by more than any stated margin, and it's otherwise too close to tell if one is within that margin. Signs are counted likewise. A percentage is null where the mean size is within the margin. Agreement between methods doesn't show that they're right.", "quantities": [{"quantity": "adsorption energy, in eV", "methods_and_checks": ["Plane-wave PAW DFT, with one adsorbate in a periodic slab's cell. A learned potential proposed the poses, r²SCAN+rVV10 relaxed the best, and the other functionals took its lowest structure, which they relaxed again on metals and left as it was elsewhere, so another form may be lower in them. Each value is for the lowest structure found in which the adsorbate stays whole, counted from the clean slab and the free adsorbate, and is negative for binding. A member that reacted in every start, or in effect in its lowest structure, is missing. Reactions weren't searched for and no barrier was calculated, so a member with no remark on a lower product may be only metastable too. Members can also differ in their cell, as each one's coverage shows, and unlike surfaces in their slab's thickness and in how fully they're ended."], "members": [{"member": "Si(100)-(2×1), with one H on each dimer atom", "note": "0.8 per nm²; Ga partly bonded to the surface's H at 2.06 Å; its class is unchecked against measurements", "r²SCAN+rVV10": -0.62, "rev-vdW-DF2": -0.61, "RPBE-D3": -0.56, "HSE06-D3": -0.77, "ωB97M-V": -0.72}, {"member": "Si(110), with one H on each top Si atom", "note": "0.8 per nm²; no bond to the surface; its class is unchecked against measurements", "r²SCAN+rVV10": -0.58, "rev-vdW-DF2": -0.57, "RPBE-D3": -0.54, "HSE06-D3": -0.71, "ωB97M-V": -0.68}, {"member": "Si(111), with one H on each top Si atom", "note": "0.9 per nm²; no bond to the surface; its class is unchecked against measurements", "r²SCAN+rVV10": -0.53, "rev-vdW-DF2": -0.55, "RPBE-D3": -0.53, "HSE06-D3": -0.71, "ωB97M-V": -0.64}], "agreement": {"margin": 0.05, "all methods": {"on_each_member's_sign": {"agree": 3, "disagree": 0}, "on_each_pair's_order": {"agree": 0, "disagree": 0, "too_close_to_tell": 3}}, "rev-vdW-DF2 against r²SCAN+rVV10": {"on_each_member's_sign": {"agree": 3, "disagree": 0}, "on_each_pair's_order": {"agree": 1, "disagree": 0, "too_close_to_tell": 2}, "mean_difference": 0.0, "mean_absolute_difference_as_percent_of_the_mean_size": 2.3, "mean_absolute_difference_in_changes_between_members_as_percent_of_their_mean_size": 33.3}, "RPBE-D3 against r²SCAN+rVV10": {"on_each_member's_sign": {"agree": 3, "disagree": 0}, "on_each_pair's_order": {"agree": 0, "disagree": 0, "too_close_to_tell": 3}, "mean_difference": 0.0333, "mean_absolute_difference_as_percent_of_the_mean_size": 5.8, "mean_absolute_difference_in_changes_between_members_as_percent_of_their_mean_size": 66.7}, "HSE06-D3 against r²SCAN+rVV10": {"on_each_member's_sign": {"agree": 3, "disagree": 0}, "on_each_pair's_order": {"agree": 1, "disagree": 0, "too_close_to_tell": 2}, "mean_difference": -0.153, "mean_absolute_difference_as_percent_of_the_mean_size": 26.6, "mean_absolute_difference_in_changes_between_members_as_percent_of_their_mean_size": 55.6}, "ωB97M-V against r²SCAN+rVV10": {"on_each_member's_sign": {"agree": 3, "disagree": 0}, "on_each_pair's_order": {"agree": 1, "disagree": 0, "too_close_to_tell": 2}, "mean_difference": -0.103, "mean_absolute_difference_as_percent_of_the_mean_size": 17.9, "mean_absolute_difference_in_changes_between_members_as_percent_of_their_mean_size": 11.1}}}]}